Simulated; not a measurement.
{"formula": "Fr3RbF4", "space_group": "Cmmm", "property": "Bader charges", "method": {"name": "r²SCAN, with Bader's analysis of the density", "program": "our DFT code", "known_error": "In our tests on over 100 crystals, our DFT code's and VASP's mean charges of an element differed by 0.01 e in the median, and by about 0.3 e at most, in perchlorates, where our DFT code's match a calculation with all the electrons."}, "notes": ["A Bader charge is not an oxidation state: in a salt it's usually smaller, and in an alloy it also counts how the atoms share the space.", "Our own script averages the atoms' charges, and gives any maximum of the density on a bond between two like atoms of a non-metal or metalloid to those atoms.", "The values leave out spin–orbit coupling.", "The remaining notes are on the crystal's structure and ground state.", "Nearly all the compounds of Fr from which the hull is built are copies of like elements' compounds, so a missing competing phase is likelier than usual.", "The gap of a halide in r²SCAN is typically 25 to 35% too narrow, by our tests.", "With spin–orbit coupling a gap in r²SCAN is usually too narrow, so it needn't be nearer the real one than the gap without."], "values": {"mean_charges_e": {"Fr": 0.9, "Rb": 0.89, "F": -0.9}, "mean_basin_volumes_Å3": {"Fr": 39.6, "Rb": 28.1, "F": 18.4}}, "structure": {"cell": {"a": 8.552, "b": 12.079, "c": 4.274}, "sites": [["Fr", "2a", 0, 0, 0], ["Fr", "4f", 0.25, 0.25, 0.5], ["Rb", "2b", 0.5, 0, 0], ["F", "4h", 0.2644, 0, 0.5], ["F", "4i", 0, 0.2588, 0]], "relaxed_in": "r²SCAN", "starting_structure": "a guess, made by putting other elements into another crystal's structure, with its cell estimated from like compounds, by learned potentials and a fit to DFT's volumes"}, "ground_state": {"method": "r²SCAN", "program": "our DFT code", "energy_above_hull_meV_per_atom": 14, "magnetic_order": "none"}, "run_times": {"this_property": ["Our DFT code, r²SCAN single point with Bader charges (8 atoms, 180 k-points): 10 s on 4 vCPUs (AMD EPYC)."]}}